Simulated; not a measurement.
{"formula": "BaBiO(AsO4)", "space_group": "P-1", "property": "lattice thermal conductivity", "of": {"temperature_K": 300}, "method": {"name": "the phonons' Boltzmann equation with three-phonon, four-phonon and isotope scattering, and wave-like tunnelling between branches, on forces from r²SCAN", "program": "The DFT code, phono3py 4.13 and FourPhonon 1.3, with our own scripts for the force constants", "known_error": "In our test of r²SCAN near 300 K on 44 crystals that are bonded in three dimensions, it lay typically 13% above single crystals' measured values and 50% above polycrystals', and one in ten was off by a factor of 2."}, "notes": ["The crystal is taken as perfectly ordered, and any mixing of its elements on one kind of site, as in a solid solution, would usually lower the conductivity, and greatly if their masses differ widely.", "The conductivity is a mean over directions, for the perfect lattice as it is at 0 K, whether or not that survives to this temperature.", "The force constants were fitted to the forces in 142 randomly displaced supercells, with Born charges found by perturbation theory with r²SCAN.", "The strongest bonds set the cubic forces' share, which says little of a loosely held atom.", "The carriers' medians are weighted by the heat that each mode carries, and that of the free path needn't be the product of the other two. These medians follow whichever modes still carry the heat, so more scattering can raise them.", "Branches are counted from the lowest at each wavevector.", "The phonons' mesh has 441 wavevectors, and a listed mode's share of the heat is that of all its equivalent wavevectors together. The modes nearest Γ also stand for the longer waves that the mesh misses, so their shares, and those of the lowest frequencies, depend on the mesh.", "Tunnelling between branches is in the conductivity, and is left out of the shares of the heat and of the medians.", "Wavevectors q are in the reciprocal axes of the conventional cell.", "The vibrations are calculated without spin–orbit coupling, which can shift them with such heavy atoms.", "The remaining notes are on the crystal's structure and ground state.", "With spin–orbit coupling a gap in r²SCAN is usually too narrow, so it needn't be nearer the real one than the gap without."], "values": {"conductivity_W_per_m_K": 2.4, "conductivity_by_axis_W_per_m_K": {"a": 2.3, "b": 2.8, "c": 1.9}, "principal_conductivities_W_per_m_K": [1.6, 2.6, 3.0], "isotopically_pure_conductivity_W_per_m_K": 2.4, "conductivity_in_100_nm_grains_W_per_m_K": 1.8, "conductivity_by_axis_within_one_100_nm_grain_W_per_m_K": {"a": 1.7, "b": 2.1, "c": 1.5}, "frequency_below_which_heat_is_carried_in_100_nm_grains_cm-1": {"50%": 42, "90%": 347}, "percent_of_heat_by_the_lowest_three_branches_in_100_nm_grains": 69, "lattice_thermal_diffusivity_mm2_per_s": 1.3, "isochoric_heat_capacity_MJ_per_m3_K": 1.9, "heat_carriers": {"median_free_path_nm": 27, "median_speed_km_per_s": 2.1, "median_lifetime_ps": 12, "percent_of_heat_capacity_that_carries_half_the_heat": 0.9}, "frequency_below_which_heat_is_carried_cm-1": {"50%": 34, "90%": 166}, "percent_of_heat_by_frequency_cm-1": {"0 to 50": 72, "50 to 100": 15, "100 to 150": 3, "150 to 200": 1, "200 to 250": 1, "250 to 300": 0, "300 to 350": 1, "350 to 400": 1, "400 to 450": 2, "over 450": 4}, "percent_of_heat_by_branch": {"1": 30, "2": 29, "3": 19, "4": 2, "5": 2, "6": 1, "7 to 48": 18}, "modes_that_carry_the_most_heat": [{"branch": 2, "at": "q = (1/9, 0, 0)", "equivalent_wavevectors": 2, "frequency_cm-1": 14, "speed_km_per_s": 2.2, "lifetime_ps": 98, "percent_of_heat": 2.5}, {"branch": 3, "at": "q = (1/9, 0, 0)", "equivalent_wavevectors": 2, "frequency_cm-1": 25, "speed_km_per_s": 3.8, "lifetime_ps": 25, "percent_of_heat": 1.9}, {"branch": 1, "at": "q = (1/9, −1/7, 0)", "equivalent_wavevectors": 2, "frequency_cm-1": 13, "speed_km_per_s": 2.1, "lifetime_ps": 78, "percent_of_heat": 1.9}, {"branch": 2, "at": "q = (0, 1/7, 0)", "equivalent_wavevectors": 2, "frequency_cm-1": 20, "speed_km_per_s": 2.9, "lifetime_ps": 38, "percent_of_heat": 1.8}, {"branch": 3, "at": "q = (0, 0, 1/7)", "equivalent_wavevectors": 2, "frequency_cm-1": 25, "speed_km_per_s": 3.4, "lifetime_ps": 26, "percent_of_heat": 1.8}, {"branch": 2, "at": "q = (0, 0, 1/7)", "equivalent_wavevectors": 2, "frequency_cm-1": 18, "speed_km_per_s": 2.5, "lifetime_ps": 49, "percent_of_heat": 1.8}, {"branch": 1, "at": "q = (0, 0, 1/7)", "equivalent_wavevectors": 2, "frequency_cm-1": 12, "speed_km_per_s": 1.8, "lifetime_ps": 94, "percent_of_heat": 1.7}, {"branch": 3, "at": "q = (0, 1/7, 0)", "equivalent_wavevectors": 2, "frequency_cm-1": 30, "speed_km_per_s": 3.9, "lifetime_ps": 20, "percent_of_heat": 1.6}], "heat_capacity_weighted_anharmonic_linewidth_percent_of_frequency": 3.0, "cubic_forces_at_classical_thermal_displacements_percent_of_harmonic": 15, "four_phonon_percent_of_heat_carrying_phonons_scattering": 11, "tunnelling_percent_of_conductivity": 9}, "structure": {"cell": {"a": 6.257, "b": 7.193, "c": 7.257, "alpha": 106.93, "beta": 103.16, "gamma": 108.85}, "sites": [["Ba", "2i", 0.1871, 0.3371, 0.1311], ["Bi", "2i", 0.3872, 0.9521, 0.7444], ["As", "2i", 0.1777, 0.3537, 0.6523], ["O", "2i", 0.0229, 0.6374, 0.2312], ["O", "2i", 0.0423, 0.178, 0.4032], ["O", "2i", 0.2746, 0.9672, 0.9954], ["O", "2i", 0.3414, 0.5939, 0.6507], ["O", "2i", 0.3867, 0.294, 0.7913]], "relaxed_in": "r²SCAN", "starting_structure": "a guess, made by putting other elements into another crystal's structure, and relaxing or resizing it with learned potentials"}, "ground_state": {"method": "r²SCAN", "program": "dft", "energy_above_hull_meV_per_atom": 2, "magnetic_order": "none"}, "notes_on_the_results": {"notes": ["The direction of the lowest principal value lies 29° from c.", "The conductivity would be 12% higher without four-phonon scattering, and unchanged in the relaxation-time approximation.", "Our own correction for the longest sound waves, which phono3py's mesh samples poorly, gives 14% of the conductivity.", "The grains' walls are taken to scatter every phonon. The conductivity in grains includes 0.23 W/(m K) of tunnelling, which was calculated again with the walls' scattering added to the modes' widths. The values by axis within one grain include tunnelling.", "Tunnelling isn't calculated again for the mean values without four-phonon scattering and with one isotope of each element, but is held at 0.22 W/(m K).", "By the fitted force constants, the lowest optical mode at Γ is 58 cm⁻¹, with 66% of its kinetic energy on Ba, 14% on Bi and 11% on O; and the lowest mode of the waves that double the cell, at q = (0, 0, 1/2), is 28 cm⁻¹, moving the atoms mostly along b, with 44% of its kinetic energy on Bi, 31% on Ba, 13% on As and 13% on O. Under 40 cm⁻¹ the fit can be off by tens of cm⁻¹, and can hide a weak instability. A mode can be low because its atoms are heavy, so these shares needn't show which atom is held most loosely.", "A separate calculation of its harmonic spectrum, by frozen waves, found no imaginary mode at its own wavevectors.", "The remaining notes are on the crystal's structure and ground state.", "Without spin–orbit coupling, a wide gap in r²SCAN of an oxide of Bi is typically within about 10% of the measured edge of absorption."]}, "run_times": {"this_property": ["Drawing of randomly displaced supercells: 3 s on 4 vCPUs (AMD EPYC).", "r²SCAN single point, 40 runs: from 16 s (48 atoms, 4 k-points) to 27 s (80 atoms, 2 k-points) on 4 vCPUs (AMD EPYC), summing to 14 min.", "r²SCAN single point, 106 runs: from 8 s (48 atoms, 2×2×2 k-mesh) to 22 s (80 atoms, 2×2×2 k-mesh) on 16 vCPUs (AMD EPYC), summing to 21 min.", "r²SCAN DFPT permittivity and Born charges with their ground state (16 atoms, 36 k-points, further k-points of its own for the field's response): 32 s on 16 vCPUs (AMD EPYC).", "phono3py and FourPhonon, phonon Boltzmann transport with three-phonon scattering and randomly sampled four-phonon processes, after a fit of force constants to given forces (16 atoms, 441 three-phonon q-points): 8.9 min on 16 vCPUs (AMD EPYC).", "Together these used 9.1 vCPU-hours."]}}